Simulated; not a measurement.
{"material": "P6₃mc MgTe(10-10) on R-3m LaCuO₂(01-12)", "family": "junctions of semiconductors and insulators", "design": {"substrate": "LaCuO2", "film": "MgTe", "fit": 1}, "method": "One abrupt interface between two stoichiometric slabs in vacuum, at 0 K, with the film strained to the substrate. Indices are on the axes of each space group's standard setting. Each crystal was relaxed beforehand in r²SCAN+rVV10 in VASP. The learned potential PET-MAD ranked its faces and endings, and with D3 chose the arrangement, and but for magnetic metals and some other magnets set the film's thinning and inner displacements and each slab's far face, which DFT holds as they are. r²SCAN+rVV10 in our DFT code (PAW, 480 eV, dipole correction) relaxed up to 6 Å on each side of the interface, and the same atoms of each slab alone, for up to three pairs of endings. The values are those of the pair with the highest work of separation less the cost of its two cuts, which is the potential's less what the bare slabs gain in DFT. Band edges are those of the unstrained bulk crystals in HSE06, plus any spin–orbit shift from r²SCAN in VASP, lined up by the atoms' potentials in each slab's middle, and followed to the interface along any field there.", "check_against_measurements": {"summary": "The valence offsets were compared with published measurements on 103 pairs, whatever face was measured, and the conduction offsets on 40, many of them derived from measured gaps. They were 0.91 and 0.93 eV off (root mean square). Half of the valence offsets were within 0.38 eV, but 19 missed by over 1 eV, and the worst by 3.9 eV. Sorted afterwards, those with a face that is said to be made neutral by a partly filled plane, or with a warning of a field, did no better than predicting no change, and those with a gap of over 6 eV were about 1.2 eV off. The work and the dipole are unchecked. About a fifth of the library was added after this comparison: most of its magnets, ordered alloys and semimetals, every crystal of over 24 atoms, and those with Pr, Nd or a noble gas.", "properties": {"valence offset": {"bar": "missed, with a mean error in a change of 0.92 eV, against a bar of 0.35 and 1.76 for predicting no change", "least_change_taken_as_resolved": "0.95 eV"}, "conduction offset": {"bar": "missed, with a mean error in a change of 0.70 eV, against a bar of 0.35 and 1.42 for predicting no change", "least_change_taken_as_resolved": "0.95 eV"}}}, "known_limit": "Our DFT code often warns that a k-mesh, which is shifted off Γ, lacks the crystal's symmetry. For 107 bulk crystals with that warning, the HSE06 gaps were within 0.1 eV of VASP's. Its effect on the slabs is untested.", "warnings": ["Nothing tests how far the two crystals would react in time, or whether this interface could be grown. Other faces, endings or oxygen contents can give very different values."], "substrate": {"formula": "LaCuO2", "space_group": "R-3m", "lattice_lengths_A": [3.832, 3.832, 16.906], "face": "(01-12)", "cells_in_the_ending": 1, "outer_planes_before_relaxing": "O, LaCu at 0.7 Å, O at 1.3 Å", "on_the_relaxed_bare_face": "each element's outermost atom lies at a depth of 0.0 Å for O, 0.5 Å for La and 0.6 Å for Cu", "hse06_gap_eV": 3.82, "r2scan_rvv10_gap_without_spin_orbit_coupling_eV": 2.72, "spin_orbit_coupling_included": true, "bare_ionisation_energy_eV": 5.32, "bare_electron_affinity_eV": 1.5}, "film": {"formula": "MgTe", "space_group": "P6_3mc", "lattice_lengths_A": [4.554, 4.554, 7.436], "face": "(10-10)", "cells_in_the_ending": 1, "outer_planes_before_relaxing": "MgTe, MgTe at 1.3 Å", "on_the_relaxed_bare_face": "each element's outermost atom lies at a depth of 0.0 Å for Te and 0.9 Å for Mg", "note": "The lattice lengths are the unstrained crystal's, and the bare levels the strained film's.", "hse06_gap_eV": 3.11, "r2scan_rvv10_gap_without_spin_orbit_coupling_eV": 3.15, "spin_orbit_coupling_included": true, "bare_ionisation_energy_eV": 6.29, "bare_electron_affinity_eV": 3.18}, "fit": "4 cells of MgTe(10-10) on 6 of LaCuO₂(01-12), with [0001] along [2-1-10], in 139.2 Å² and 224 atoms; the film is strained by +3.1% and −0.3% in the plane and −1.2% along its normal", "values": {"valence_offset_eV": 0.53, "conduction_offset_eV": -0.17, "work_of_separation_J_per_m2": 0.68, "shortest_distance_across_A": 1.96, "interface_dipole_eV": 1.5, "alignment": "straddling (type I), with the lower conduction edge in MgTe and the higher valence edge in MgTe"}, "standard_errors": {}, "definitions": {"valence_offset_eV": "The film's valence edge less the substrate's.", "conduction_offset_eV": "The film's conduction edge less the substrate's.", "work_of_separation_J_per_m2": "The energy to part the interface into two relaxed slabs, with the film still strained.", "shortest_distance_across_A": "The shortest distance between an atom of the substrate and one of the film.", "interface_dipole_eV": "How far joining raises the film's levels against the substrate's, from where a common vacuum level puts them."}, "search": ["the learned potential PET-MAD, with D3's dispersion, relaxed 32 placings, and has a work of separation of 0.69 J/m² for this one", "LaCuO₂ ends, before relaxing and in one cell of its face, in O, LaCu at 0.7 Å, O at 1.3 Å", "MgTe ends, before relaxing and in one cell of its face, in MgTe, MgTe at 1.3 Å"], "other_endings": [], "bonding": "shortest distance across 1.96 Å (Mg–O, the film's atom first); contacts within 1.17 times their covalent radii and 0.7 Å of both atoms' shortest: Mg–O 2.2 per nm² at 1.96–2.02 Å, Mg–Cu 0.7 per nm² at 2.64 Å, Te–La 2.9 per nm² at 3.32–3.91 Å", "structure": {"cell_A": [[7.664, 0.0, 0.0], [0.0, 18.162, 0.0], [0.0, 0.0, 50.4]], "symbols": "O La Cu O O La Cu O O La Cu O O La Cu O O La Cu O O La Cu O O La Cu O O La Cu O O La Cu O O La Cu O O La Cu O O La Cu O O La Cu O O La Cu O O La Cu O O La Cu O O La Cu O O La Cu O O La Cu O O La Cu O O La Cu O O La Cu O O La Cu O O La Cu O O La Cu O O La Cu O O La Cu O O La Cu O O La Cu O O La Cu O O La Cu O O La Cu O O La Cu O O La Cu O O La Cu O O La Cu O Mg Te Mg Te Mg Te Mg Te Mg Te Mg Te Mg Te Mg Te Mg Te Mg Te Mg Te Mg Te Mg Te Mg Te Mg Te Mg Te Mg Te Mg Te Mg Te Mg Te Mg Te Mg Te Mg Te Mg Te Mg Te Mg Te Mg Te Mg Te Mg Te Mg Te Mg Te Mg Te Mg Te Mg Te Mg Te Mg Te Mg Te Mg Te Mg Te Mg Te", "substrate_atoms": 144, "positions_from_the_learned_potential_A": [[0.0, 4.65, 7.4], [1.92, 5.85, 7.88], [0.01, 2.96, 7.98], [3.84, 1.24, 8.48], [1.92, 5.86, 10.23], [0.0, 1.18, 10.88], [1.92, 4.19, 10.9], [1.92, 2.51, 11.55], [0.0, 1.06, 13.31], [1.92, 2.42, 13.97], [0.0, 5.44, 13.97], [3.83, 3.77, 14.63], [1.92, 2.28, 16.4], [0.0, 3.63, 17.06], [1.92, 0.6, 17.06], [1.92, 4.98, 17.72], [7.66, 3.52, 19.49], [1.91, 4.88, 20.16], [7.59, 1.87, 20.2], [3.92, 0.2, 20.81], [1.9, 4.81, 22.57], [0.01, 0.1, 23.23], [1.89, 3.09, 23.11], [1.85, 1.35, 23.5], [0.0, 10.7, 7.4], [1.92, 11.9, 7.88], [0.01, 9.02, 7.98], [3.84, 7.3, 8.48], [1.92, 11.91, 10.23], [0.0, 7.24, 10.88], [1.92, 10.24, 10.9], [1.92, 8.56, 11.55], [0.0, 7.12, 13.31], [1.92, 8.47, 13.97], [0.0, 11.5, 13.97], [3.83, 9.82, 14.63], [1.92, 8.33, 16.4], [0.0, 9.68, 17.06], [1.92, 6.66, 17.06], [1.92, 11.03, 17.72], [0.02, 9.58, 19.47], [1.92, 10.95, 20.11], [0.0, 7.91, 20.13], [3.83, 6.23, 20.81], [2.04, 10.95, 22.52], [0.02, 6.21, 23.16], [1.98, 9.18, 22.79], [1.89, 7.44, 22.97], [0.0, 16.76, 7.4], [1.92, 17.96, 7.88], [0.01, 15.07, 7.98], [3.84, 13.35, 8.48], [1.92, 17.96, 10.23], [0.0, 13.29, 10.88], [1.92, 16.29, 10.9], [1.92, 14.62, 11.55], [0.0, 13.17, 13.31], [1.92, 14.52, 13.97], [0.0, 17.55, 13.97], [3.83, 15.88, 14.63], [1.92, 14.38, 16.4], [0.0, 15.74, 17.06], [1.92, 12.71, 17.06], [1.92, 17.09, 17.72], [0.03, 15.65, 19.51], [1.9, 17.1, 20.11], [0.02, 13.97, 20.19], [3.87, 12.31, 20.64], [1.94, 17.02, 22.49], [0.09, 12.14, 23.2], [1.86, 15.28, 22.84], [1.83, 13.56, 23.22], [3.84, 4.65, 7.4], [5.75, 5.85, 7.88], [3.84, 2.96, 7.98], [0.01, 1.24, 8.48], [5.75, 5.86, 10.23], [3.83, 1.18, 10.88], [5.75, 4.19, 10.9], [5.75, 2.51, 11.55], [3.83, 1.06, 13.31], [5.75, 2.42, 13.97], [3.83, 5.44, 13.97], [7.66, 3.77, 14.63], [5.75, 2.28, 16.4], [3.83, 3.63, 17.06], [5.75, 0.6, 17.06], [5.75, 4.98, 17.72], [3.83, 3.54, 19.48], [5.73, 4.92, 20.12], [3.89, 1.87, 20.14], [7.56, 0.2, 20.88], [5.74, 4.87, 22.52], [3.81, 0.24, 23.17], [5.8, 3.15, 23.03], [5.81, 1.6, 23.96], [3.84, 10.7, 7.4], [5.75, 11.9, 7.88], [3.84, 9.02, 7.98], [0.01, 7.3, 8.48], [5.75, 11.91, 10.23], [3.83, 7.24, 10.88], [5.75, 10.24, 10.9], [5.75, 8.56, 11.55], [3.83, 7.12, 13.31], [5.75, 8.47, 13.97], [3.83, 11.5, 13.97], [7.66, 9.82, 14.63], [5.75, 8.33, 16.4], [3.83, 9.68, 17.06], [5.75, 6.66, 17.06], [5.75, 11.03, 17.72], [3.83, 9.58, 19.48], [5.76, 10.89, 20.14], [3.83, 7.91, 20.15], [7.64, 6.23, 20.79], [5.72, 10.87, 22.55], [3.77, 6.19, 23.2], [5.75, 9.18, 23.18], [5.82, 7.53, 23.97], [3.84, 16.76, 7.4], [5.75, 17.96, 7.88], [3.84, 15.07, 7.98], [0.01, 13.35, 8.48], [5.75, 17.96, 10.23], [3.83, 13.29, 10.88], [5.75, 16.29, 10.9], [5.75, 14.62, 11.55], [3.83, 13.17, 13.31], [5.75, 14.52, 13.97], [3.83, 17.55, 13.97], [7.66, 15.88, 14.63], [5.75, 14.38, 16.4], [3.83, 15.74, 17.06], [5.75, 12.71, 17.06], [5.75, 17.09, 17.72], [3.79, 15.7, 19.49], [5.75, 16.89, 20.21], [3.82, 14.0, 20.04], [7.65, 12.28, 20.84], [5.73, 16.78, 22.71], [3.82, 12.45, 23.01], [5.82, 15.11, 23.44], [5.83, 13.4, 24.15], [1.6, 5.45, 42.16], [6.73, 5.44, 43.0], [5.97, 3.17, 41.61], [3.05, 3.18, 41.51], [2.1, 3.18, 38.86], [6.95, 3.18, 38.93], [5.97, 0.91, 37.63], [3.14, 0.91, 37.62], [2.13, 5.45, 35.02], [6.97, 5.45, 35.02], [5.97, 3.18, 33.73], [3.14, 3.18, 33.72], [2.13, 3.18, 31.12], [6.97, 3.18, 31.12], [5.98, 0.94, 29.89], [3.17, 0.91, 29.86], [2.05, 5.38, 27.37], [6.9, 5.28, 26.9], [5.78, 2.69, 25.66], [3.11, 3.29, 25.91], [1.6, 9.99, 42.16], [6.73, 9.98, 43.0], [5.97, 7.71, 41.61], [3.05, 7.72, 41.51], [2.1, 7.72, 38.86], [6.95, 7.72, 38.93], [5.97, 5.45, 37.63], [3.14, 5.45, 37.62], [2.13, 9.99, 35.02], [6.97, 9.99, 35.02], [5.97, 7.73, 33.73], [3.14, 7.72, 33.72], [2.13, 7.72, 31.12], [6.97, 7.72, 31.12], [6.01, 5.44, 29.65], [3.18, 5.43, 29.92], [1.94, 9.89, 27.38], [6.81, 10.17, 26.98], [5.72, 7.77, 25.91], [2.98, 7.67, 26.2], [1.6, 14.53, 42.16], [6.73, 14.52, 43.0], [5.97, 12.25, 41.61], [3.05, 12.26, 41.51], [2.1, 12.26, 38.86], [6.95, 12.26, 38.93], [5.97, 10.0, 37.63], [3.14, 9.99, 37.62], [2.13, 14.53, 35.02], [6.97, 14.53, 35.02], [5.97, 12.27, 33.73], [3.14, 12.26, 33.72], [2.13, 12.26, 31.12], [6.97, 12.26, 31.12], [5.97, 10.0, 29.71], [3.14, 10.0, 29.9], [2.15, 14.51, 27.29], [7.02, 14.54, 27.46], [5.62, 12.71, 25.98], [2.94, 12.15, 26.18], [1.6, 0.91, 42.16], [6.73, 0.9, 43.0], [5.97, 16.79, 41.61], [3.05, 16.8, 41.51], [2.1, 16.8, 38.86], [6.95, 16.8, 38.93], [5.97, 14.54, 37.63], [3.14, 14.53, 37.62], [2.13, 0.91, 35.02], [6.97, 0.91, 35.02], [5.97, 16.81, 33.73], [3.14, 16.8, 33.72], [2.13, 16.8, 31.12], [6.97, 16.8, 31.12], [5.92, 14.52, 30.0], [3.14, 14.55, 29.88], [2.29, 1.02, 27.22], [7.1, 0.86, 27.27], [5.68, 16.75, 26.74], [3.08, 16.79, 26.0]], "relaxed_positions_A": [[0.0, 4.65, 7.4], [1.92, 5.85, 7.88], [0.01, 2.96, 7.98], [3.84, 1.24, 8.48], [1.92, 5.86, 10.23], [0.0, 1.18, 10.88], [1.92, 4.19, 10.9], [1.92, 2.51, 11.55], [0.0, 1.06, 13.31], [1.92, 2.42, 13.97], [0.0, 5.44, 13.97], [3.83, 3.77, 14.63], [1.92, 2.28, 16.4], [0.0, 3.63, 17.06], [1.92, 0.6, 17.06], [1.92, 4.98, 17.72], [7.65, 3.51, 19.5], [1.91, 4.87, 20.17], [7.58, 1.87, 20.23], [3.94, 0.2, 20.82], [1.91, 4.77, 22.59], [0.02, 0.09, 23.24], [1.86, 3.05, 23.06], [1.85, 1.33, 23.53], [0.0, 10.7, 7.4], [1.92, 11.9, 7.88], [0.01, 9.02, 7.98], [3.84, 7.3, 8.48], [1.92, 11.91, 10.23], [0.0, 7.24, 10.88], [1.92, 10.24, 10.9], [1.92, 8.56, 11.55], [0.0, 7.12, 13.31], [1.92, 8.47, 13.97], [0.0, 11.5, 13.97], [3.83, 9.82, 14.63], [1.92, 8.33, 16.4], [0.0, 9.68, 17.06], [1.92, 6.66, 17.06], [1.92, 11.03, 17.72], [0.03, 9.57, 19.48], [1.92, 10.96, 20.11], [0.01, 7.9, 20.15], [3.84, 6.23, 20.83], [2.04, 10.91, 22.55], [0.02, 6.17, 23.18], [1.98, 9.15, 22.78], [1.88, 7.41, 22.97], [0.0, 16.76, 7.4], [1.92, 17.96, 7.88], [0.01, 15.07, 7.98], [3.84, 13.35, 8.48], [1.92, 17.96, 10.23], [0.0, 13.29, 10.88], [1.92, 16.29, 10.9], [1.92, 14.62, 11.55], [0.0, 13.17, 13.31], [1.92, 14.52, 13.97], [0.0, 17.55, 13.97], [3.83, 15.88, 14.63], [1.92, 14.38, 16.4], [0.0, 15.74, 17.06], [1.92, 12.71, 17.06], [1.92, 17.09, 17.72], [0.04, 15.63, 19.52], [1.91, 17.11, 20.12], [0.02, 13.96, 20.2], [3.88, 12.31, 20.65], [1.94, 17.01, 22.49], [0.09, 12.13, 23.21], [1.87, 15.26, 22.83], [1.82, 13.55, 23.19], [3.84, 4.65, 7.4], [5.75, 5.85, 7.88], [3.84, 2.96, 7.98], [0.01, 1.24, 8.48], [5.75, 5.86, 10.23], [3.83, 1.18, 10.88], [5.75, 4.19, 10.9], [5.75, 2.51, 11.55], [3.83, 1.06, 13.31], [5.75, 2.42, 13.97], [3.83, 5.44, 13.97], [7.66, 3.77, 14.63], [5.75, 2.28, 16.4], [3.83, 3.63, 17.06], [5.75, 0.6, 17.06], [5.75, 4.98, 17.72], [3.83, 3.52, 19.49], [5.74, 4.92, 20.12], [3.91, 1.87, 20.17], [7.54, 0.2, 20.89], [5.74, 4.82, 22.53], [3.81, 0.23, 23.18], [5.82, 3.13, 23.08], [5.82, 1.56, 23.99], [3.84, 10.7, 7.4], [5.75, 11.9, 7.88], [3.84, 9.02, 7.98], [0.01, 7.3, 8.48], [5.75, 11.91, 10.23], [3.83, 7.24, 10.88], [5.75, 10.24, 10.9], [5.75, 8.56, 11.55], [3.83, 7.12, 13.31], [5.75, 8.47, 13.97], [3.83, 11.5, 13.97], [7.66, 9.82, 14.63], [5.75, 8.33, 16.4], [3.83, 9.68, 17.06], [5.75, 6.66, 17.06], [5.75, 11.03, 17.72], [3.81, 9.56, 19.49], [5.76, 10.86, 20.15], [3.81, 7.91, 20.17], [7.64, 6.23, 20.8], [5.7, 10.84, 22.58], [3.77, 6.17, 23.21], [5.74, 9.16, 23.22], [5.82, 7.51, 23.98], [3.84, 16.76, 7.4], [5.75, 17.96, 7.88], [3.84, 15.07, 7.98], [0.01, 13.35, 8.48], [5.75, 17.96, 10.23], [3.83, 13.29, 10.88], [5.75, 16.29, 10.9], [5.75, 14.62, 11.55], [3.83, 13.17, 13.31], [5.75, 14.52, 13.97], [3.83, 17.55, 13.97], [7.66, 15.88, 14.63], [5.75, 14.38, 16.4], [3.83, 15.74, 17.06], [5.75, 12.71, 17.06], [5.75, 17.09, 17.72], [3.78, 15.68, 19.5], [5.75, 16.87, 20.22], [3.81, 13.99, 20.05], [7.63, 12.28, 20.85], [5.73, 16.76, 22.75], [3.82, 12.41, 23.02], [5.81, 15.1, 23.49], [5.83, 13.38, 24.17], [1.6, 5.44, 42.2], [6.73, 5.44, 43.03], [5.96, 3.17, 41.64], [3.05, 3.17, 41.55], [2.1, 3.18, 38.89], [6.94, 3.18, 38.97], [5.96, 0.91, 37.66], [3.13, 0.91, 37.66], [2.13, 5.45, 35.05], [6.97, 5.45, 35.05], [5.96, 3.18, 33.76], [3.13, 3.18, 33.76], [2.13, 3.18, 31.15], [6.97, 3.18, 31.15], [5.98, 0.93, 29.9], [3.17, 0.91, 29.88], [2.06, 5.4, 27.4], [6.9, 5.28, 26.91], [5.79, 2.67, 25.68], [3.14, 3.31, 25.97], [1.6, 9.98, 42.2], [6.73, 9.98, 43.03], [5.96, 7.71, 41.64], [3.05, 7.71, 41.55], [2.1, 7.72, 38.89], [6.94, 7.72, 38.97], [5.96, 5.45, 37.66], [3.13, 5.45, 37.66], [2.13, 9.99, 35.05], [6.97, 9.99, 35.05], [5.96, 7.72, 33.76], [3.13, 7.72, 33.76], [2.13, 7.72, 31.15], [6.97, 7.72, 31.15], [6.01, 5.44, 29.67], [3.17, 5.44, 29.95], [1.95, 9.9, 27.4], [6.82, 10.18, 26.98], [5.73, 7.77, 25.92], [2.98, 7.68, 26.22], [1.6, 14.52, 42.2], [6.73, 14.52, 43.03], [5.96, 12.25, 41.64], [3.05, 12.25, 41.55], [2.1, 12.26, 38.89], [6.94, 12.26, 38.97], [5.96, 9.99, 37.66], [3.13, 9.99, 37.66], [2.13, 14.53, 35.05], [6.97, 14.53, 35.05], [5.96, 12.26, 33.76], [3.13, 12.26, 33.76], [2.13, 12.26, 31.15], [6.97, 12.26, 31.15], [5.98, 10.0, 29.73], [3.14, 9.99, 29.93], [2.17, 14.51, 27.33], [7.04, 14.55, 27.46], [5.62, 12.72, 26.01], [2.93, 12.16, 26.21], [1.6, 0.9, 42.2], [6.73, 0.9, 43.03], [5.96, 16.79, 41.64], [3.05, 16.8, 41.55], [2.1, 16.8, 38.89], [6.94, 16.8, 38.97], [5.96, 14.53, 37.66], [3.13, 14.53, 37.66], [2.13, 0.91, 35.05], [6.97, 0.91, 35.05], [5.96, 16.8, 33.76], [3.13, 16.8, 33.76], [2.13, 16.8, 31.15], [6.97, 16.8, 31.15], [5.93, 14.52, 30.01], [3.14, 14.55, 29.92], [2.29, 1.03, 27.23], [7.11, 0.85, 27.29], [5.67, 16.75, 26.76], [3.08, 16.78, 26.02]], "largest_force_eV_per_A": 0.046}, "run_times": ["structure search with the learned potential PET-MAD and D3 (224 atoms): 256 s on 16 vCPUs (AMD EPYC).", "r²SCAN+rVV10 potentials and edges of a bulk crystal in our DFT code, 2 runs (4 atoms): 9 to 13 s each on 16 vCPUs (AMD EPYC, Intel Xeon).", "HSE06 band edges of a bulk crystal in our DFT code, 2 runs (4 atoms): 7 to 11 s each on 16 vCPUs (AMD EPYC).", "r²SCAN+rVV10 relaxation of a slab in our DFT code, 3 runs (80 to 224 atoms): 70 to 1,029 s each on 16 vCPUs (Intel Xeon).", "r²SCAN+rVV10 single point of a slab in our DFT code (224 atoms): 556 s on 60 vCPUs (Intel Xeon).", "r²SCAN+rVV10 single point of a slab in our DFT code, 2 runs (80 to 144 atoms): 141 to 262 s each on 16 vCPUs (Intel Xeon).", "r²SCAN+rVV10 single point of a slab in our DFT code, with no result as it stopped with an error, 2 runs: 462 to 544 s each on 16 vCPUs (Intel Xeon)."]}